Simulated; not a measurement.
{"material": "F-43m CdTe(110) on F-43m GaN(110)", "family": "junctions of semiconductors and insulators", "design": {"substrate": "GaN F-43m", "film": "CdTe", "fit": 1}, "method": "One abrupt interface between two stoichiometric slabs in vacuum, at 0 K, with the film strained to the substrate. Indices are on the axes of each space group's standard setting. Each crystal was relaxed beforehand in r²SCAN+rVV10 in VASP. The learned potential PET-MAD ranked its faces and endings, and with D3 chose the arrangement, and but for magnetic metals and some other magnets set the film's thinning and inner displacements and each slab's far face, which DFT holds as they are. r²SCAN+rVV10 in our DFT code (PAW, 480 eV, dipole correction) relaxed up to 6 Å on each side of the interface, and the same atoms of each slab alone, for up to three pairs of endings. The values are those of the pair with the highest work of separation less the cost of its two cuts, which is the potential's less what the bare slabs gain in DFT. Band edges are those of the unstrained bulk crystals in HSE06, plus any spin–orbit shift from r²SCAN in VASP, lined up by the atoms' potentials in each slab's middle, and followed to the interface along any field there.", "check_against_measurements": {"summary": "The valence offsets were compared with published measurements on 103 pairs, whatever face was measured, and the conduction offsets on 40, many of them derived from measured gaps. They were 0.91 and 0.93 eV off (root mean square). Half of the valence offsets were within 0.38 eV, but 19 missed by over 1 eV, and the worst by 3.9 eV. Sorted afterwards, those with a face that is said to be made neutral by a partly filled plane, or with a warning of a field, did no better than predicting no change, and those with a gap of over 6 eV were about 1.2 eV off. The work and the dipole are unchecked. About a fifth of the library was added after this comparison: most of its magnets, ordered alloys and semimetals, every crystal of over 24 atoms, and those with Pr, Nd or a noble gas.", "properties": {"valence offset": {"bar": "missed, with a mean error in a change of 0.92 eV, against a bar of 0.35 and 1.76 for predicting no change", "least_change_taken_as_resolved": "0.95 eV"}, "conduction offset": {"bar": "missed, with a mean error in a change of 0.70 eV, against a bar of 0.35 and 1.42 for predicting no change", "least_change_taken_as_resolved": "0.95 eV"}}}, "known_limit": "Our DFT code often warns that a k-mesh, which is shifted off Γ, lacks the crystal's symmetry. For 107 bulk crystals with that warning, the HSE06 gaps were within 0.1 eV of VASP's. Its effect on the slabs is untested.", "warnings": ["Nothing tests how far the two crystals would react in time, or whether this interface could be grown. Other faces, endings or oxygen contents can give very different values."], "substrate": {"formula": "GaN", "space_group": "F-43m", "lattice_lengths_A": [4.497, 4.497, 4.497], "face": "(110)", "cells_in_the_ending": 1, "outer_planes_before_relaxing": "GaN, GaN at 1.6 Å", "on_the_relaxed_bare_face": "each element's outermost atom lies at a depth of 0.0 Å for N and 0.2 Å for Ga", "hse06_gap_eV": 3.0, "r2scan_rvv10_gap_without_spin_orbit_coupling_eV": 2.14, "spin_orbit_coupling_included": true, "bare_ionisation_energy_eV": 6.66, "bare_electron_affinity_eV": 3.66}, "film": {"formula": "CdTe", "space_group": "F-43m", "lattice_lengths_A": [6.527, 6.527, 6.527], "face": "(110)", "cells_in_the_ending": 1, "outer_planes_before_relaxing": "CdTe, CdTe at 2.3 Å", "on_the_relaxed_bare_face": "each element's outermost atom lies at a depth of 0.0 Å for Te and 0.8 Å for Cd", "note": "The lattice lengths are the unstrained crystal's, and the bare levels the strained film's.", "hse06_gap_eV": 1.29, "r2scan_rvv10_gap_without_spin_orbit_coupling_eV": 1.17, "spin_orbit_coupling_included": true, "bare_ionisation_energy_eV": 5.39, "bare_electron_affinity_eV": 4.1}, "fit": "1 cell of CdTe(110) on 2 of GaN(110), with [1-10] along [001], in 28.6 Å² and 68 atoms; the film is strained by −2.6% and −2.6% in the plane and +2.7% along its normal", "values": {"valence_offset_eV": 1.03, "conduction_offset_eV": -0.68, "work_of_separation_J_per_m2": 0.85, "shortest_distance_across_A": 2.27, "interface_dipole_eV": -0.24, "alignment": "straddling (type I), with the lower conduction edge in CdTe and the higher valence edge in CdTe"}, "standard_errors": {}, "definitions": {"valence_offset_eV": "The film's valence edge less the substrate's.", "conduction_offset_eV": "The film's conduction edge less the substrate's.", "work_of_separation_J_per_m2": "The energy to part the interface into two relaxed slabs, with the film still strained.", "shortest_distance_across_A": "The shortest distance between an atom of the substrate and one of the film.", "interface_dipole_eV": "How far joining raises the film's levels against the substrate's, from where a common vacuum level puts them."}, "search": ["the learned potential PET-MAD, with D3's dispersion, relaxed 32 placings, and has a work of separation of 0.88 J/m² for this one", "GaN ends, before relaxing and in one cell of its face, in GaN, GaN at 1.6 Å", "CdTe ends, before relaxing and in one cell of its face, in CdTe, CdTe at 2.3 Å"], "other_endings": [], "bonding": "shortest distance across 2.27 Å (Cd–N, the film's atom first); contacts within 1.17 times their covalent radii and 0.7 Å of both atoms' shortest: Cd–N 3.5 per nm² at 2.27 Å, Te–Ga 3.5 per nm² at 2.65 Å", "structure": {"cell_A": [[0.0, 4.497, 0.0], [-6.359, 0.0, 0.0], [0.0, 0.0, 56.0]], "symbols": "Ga N Ga N Ga N Ga N Ga N Ga N Ga N Ga N Ga N Ga N Ga N Ga N Ga N Ga N Ga N Ga N Ga N Ga N Ga N Ga N Ga N Ga N Ga N Ga N Cd Te Cd Te Cd Te Cd Te Cd Te Cd Te Cd Te Cd Te Cd Te Cd Te", "substrate_atoms": 48, "positions_from_the_learned_potential_A": [[-1.59, 2.47, 7.57], [-6.36, 3.36, 7.34], [-3.18, 0.02, 8.9], [-1.59, 1.12, 8.94], [-1.59, 2.26, 10.55], [-3.18, 3.38, 10.52], [-3.18, 0.0, 12.11], [-1.59, 1.12, 12.11], [-1.59, 2.25, 13.7], [-3.18, 3.37, 13.7], [-0.0, 0.0, 15.29], [-1.59, 1.12, 15.29], [-1.59, 2.25, 16.88], [-0.0, 3.37, 16.88], [-3.18, 0.0, 18.47], [-1.59, 1.12, 18.47], [-1.59, 2.25, 20.05], [-3.18, 3.37, 20.07], [-3.18, 0.0, 21.65], [-1.59, 1.13, 21.63], [-1.61, 2.25, 23.24], [-3.18, 3.37, 23.26], [-3.13, 0.07, 24.79], [-1.59, 1.14, 24.79], [-4.77, 2.47, 7.57], [-3.18, 3.36, 7.34], [-6.36, 0.02, 8.9], [-4.77, 1.12, 8.94], [-4.77, 2.26, 10.55], [-6.36, 3.38, 10.52], [0.0, 0.0, 12.11], [-4.77, 1.12, 12.11], [-4.77, 2.25, 13.7], [0.0, 3.37, 13.7], [-3.18, 0.0, 15.29], [-4.77, 1.12, 15.29], [-4.77, 2.25, 16.88], [-3.18, 3.37, 16.88], [0.0, 0.0, 18.47], [-4.77, 1.12, 18.47], [-4.77, 2.25, 20.06], [-6.36, 3.36, 20.05], [-0.0, 0.01, 21.6], [-4.77, 1.13, 21.66], [-4.76, 2.26, 23.27], [-6.36, 3.35, 23.2], [-0.05, 0.19, 24.54], [-4.79, 1.07, 24.82], [-1.22, 3.71, 47.82], [-6.23, 1.46, 48.66], [-4.97, 1.46, 46.16], [-3.28, 3.71, 45.99], [-1.7, 3.69, 43.69], [-0.03, 1.44, 43.69], [-4.88, 1.45, 41.32], [-3.21, 3.69, 41.32], [-1.7, 3.69, 38.95], [-0.03, 1.44, 38.95], [-4.88, 1.45, 36.58], [-3.21, 3.69, 36.58], [-1.7, 3.69, 34.21], [-0.03, 1.44, 34.21], [-4.88, 1.45, 31.84], [-3.21, 3.69, 31.84], [-1.6, 3.72, 29.56], [-6.35, 1.47, 29.44], [-4.86, 1.5, 27.06], [-3.22, 3.68, 27.28]], "relaxed_positions_A": [[-1.59, 2.47, 7.57], [-6.36, 3.36, 7.34], [-3.18, 0.02, 8.9], [-1.59, 1.12, 8.94], [-1.59, 2.26, 10.55], [-3.18, 3.38, 10.52], [-3.18, 0.0, 12.11], [-1.59, 1.12, 12.11], [-1.59, 2.25, 13.7], [-3.18, 3.37, 13.7], [0.0, 0.0, 15.29], [-1.59, 1.12, 15.29], [-1.59, 2.25, 16.88], [0.0, 3.37, 16.88], [-3.18, 0.0, 18.47], [-1.59, 1.12, 18.47], [-1.59, 2.25, 20.06], [-3.18, 3.37, 20.06], [-3.18, 0.0, 21.65], [-1.59, 1.12, 21.63], [-1.61, 2.25, 23.25], [-3.18, 3.37, 23.26], [-3.12, 0.09, 24.8], [-1.58, 1.14, 24.79], [-4.77, 2.47, 7.57], [-3.18, 3.36, 7.34], [-6.36, 0.02, 8.9], [-4.77, 1.12, 8.94], [-4.77, 2.26, 10.55], [-6.36, 3.38, 10.52], [0.0, 0.0, 12.11], [-4.77, 1.12, 12.11], [-4.77, 2.25, 13.7], [0.0, 3.37, 13.7], [-3.18, 0.0, 15.29], [-4.77, 1.12, 15.29], [-4.77, 2.25, 16.88], [-3.18, 3.37, 16.88], [0.0, 0.0, 18.47], [-4.77, 1.12, 18.47], [-4.76, 2.25, 20.07], [-6.36, 3.36, 20.05], [-0.0, 0.01, 21.61], [-4.77, 1.13, 21.66], [-4.76, 2.26, 23.28], [-6.36, 3.34, 23.2], [-0.04, 0.19, 24.54], [-4.79, 1.07, 24.83], [-1.23, 3.72, 47.83], [-6.24, 1.47, 48.67], [-4.98, 1.47, 46.17], [-3.29, 3.72, 46.0], [-1.71, 3.7, 43.7], [-0.04, 1.45, 43.7], [-4.89, 1.45, 41.33], [-3.22, 3.7, 41.33], [-1.71, 3.7, 38.96], [-0.04, 1.45, 38.96], [-4.89, 1.45, 36.59], [-3.22, 3.7, 36.59], [-1.71, 3.7, 34.22], [-0.04, 1.45, 34.22], [-4.89, 1.45, 31.85], [-3.22, 3.7, 31.85], [-1.61, 3.73, 29.57], [-6.37, 1.48, 29.44], [-4.86, 1.48, 27.07], [-3.21, 3.66, 27.28]], "largest_force_eV_per_A": 0.032}, "run_times": ["structure search with the learned potential PET-MAD and D3 (68 atoms): 136 s on 16 vCPUs (AMD EPYC).", "r²SCAN+rVV10 potentials and edges of a bulk crystal in our DFT code, 2 runs (2 atoms): 4 to 6 s each on 16 vCPUs (AMD EPYC).", "HSE06 band edges of a bulk crystal in our DFT code, 2 runs (2 atoms): 4 to 9 s each on 16 vCPUs (AMD EPYC).", "r²SCAN+rVV10 relaxation of a slab in our DFT code, 3 runs (20 to 68 atoms): 20 to 181 s each on 16 vCPUs (AMD EPYC, Intel Xeon).", "r²SCAN+rVV10 single point of a slab in our DFT code, 3 runs (20 to 68 atoms): 14 to 124 s each on 16 vCPUs (AMD EPYC)."]}